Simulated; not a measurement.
{"formula": "SrBiF7", "space_group": "P2_1/m", "property": "phonon spectrum", "method": {"name": "harmonic phonons by finite displacements in r²SCAN", "program": "The DFT code for the forces and phonopy 4.13 for the interpolation, with our own scripts for the force constants and sums", "known_error": "In our tests of r²SCAN on insulators without moments, the highest optical frequency at Γ, without any longitudinal shift, was typically 1.3% from the measured one (91 crystals) and the entropy at 298 K 1.2% (62), with nine in ten within about 6 and 4%, but one soft polar mode was 30% too low."}, "notes": ["The force constants are from frozen waves at 8 distinct wavevectors, on a superlattice that is at least 9 Å across.", "The LO–TO splitting is from Born charges and ε∞ found by perturbation theory with r²SCAN.", "The optical frequencies at Γ are without the shift of the longitudinal modes.", "On a superlattice under 10 Å across the displacements may be off by 5% or more, since it has few of the long waves on which they rest.", "The sums over the modes are given whether or not the crystal survives to each temperature, and leave out anharmonicity and thermal expansion.", "An instability between the calculated wavevectors could be missed, as could a weak one to a uniform strain.", "The Debye temperature is that of a Debye spectrum with the same mean frequency, and can lie far from the usual one, which rests on the sound waves.", "The dispersion's lines are in the reciprocal axes of the conventional cell, and run from Γ up to the wave that doubles the primitive cell. A point with * is interpolated, which is least sure for the lowest branches, and can make a real mode imaginary. At ζ = 0 the longitudinal modes have their shift for that direction. On a superlattice under 10 Å across, a low mode with * can be off by half or more, as one was in our test of HfVGe.", "Wavevectors q are in the reciprocal axes of the conventional cell.", "The vibrations are calculated without spin–orbit coupling, which can shift them with such heavy atoms.", "The remaining notes are on the crystal's structure and ground state.", "The gap of a halide in r²SCAN is typically 25 to 35% too narrow, by our tests."], "values": {"has_imaginary_modes": false, "highest_frequency_cm-1": 574, "optical_frequencies_at_gamma_cm-1": [31, 62, 69, 78, 86, 96, 96, 98, 103, 112, 121, 123, 125, 129, 137, 141, 157, 168, 170, 220, 222, 224, 228, 242, 248, 255, 255, 266, 269, 283, 284, 290, 294, 295, 316, 332, 335, 402, 417, 425, 439, 442, 469, 474, 491, 516, 521, 529, 529, 540, 541], "highest_longitudinal_frequency_at_gamma_cm-1": 574, "frequencies_at_zone_boundary_cm-1": {"q = (1/2, 1/2, 1/2)": [38, 38, 62, 62, 72, 72, 88, 88, 96, 96, 105, 105, 123, 123, 128, 128, 142, 142, 150, 150, 163, 163, 213, 213, 225, 225, 251, 251, 268, 268, 277, 277, 286, 286, 303, 303, 305, 305, 325, 325, 409, 409, 435, 435, 468, 468, 492, 492, 518, 518, 536, 536, 538, 538], "q = (0, 0, 1/2)": [42, 51, 54, 55, 55, 65, 84, 84, 101, 105, 106, 114, 120, 125, 128, 130, 132, 133, 133, 136, 158, 170, 222, 227, 233, 244, 248, 248, 256, 259, 264, 264, 270, 284, 292, 306, 312, 316, 333, 336, 402, 431, 432, 433, 438, 441, 501, 504, 522, 525, 525, 539, 543, 556], "q = (0, 1/2, 0)": [43, 43, 44, 44, 68, 68, 90, 90, 93, 93, 109, 109, 114, 114, 129, 129, 130, 130, 145, 145, 170, 170, 226, 226, 231, 231, 245, 245, 259, 259, 276, 276, 284, 284, 292, 292, 308, 308, 333, 333, 414, 414, 430, 430, 451, 451, 485, 485, 518, 518, 538, 538, 559, 559], "q = (0, 1/2, 1/2)": [43, 43, 59, 59, 82, 82, 89, 89, 96, 96, 102, 102, 112, 112, 125, 125, 137, 137, 149, 149, 170, 170, 220, 220, 237, 237, 239, 239, 260, 260, 268, 268, 277, 277, 301, 301, 309, 309, 334, 334, 418, 418, 432, 432, 436, 436, 493, 493, 516, 516, 539, 539, 560, 560], "q = (1/2, 0, 0)": [49, 52, 53, 75, 82, 84, 85, 91, 99, 103, 107, 115, 118, 118, 120, 134, 145, 148, 151, 158, 158, 170, 197, 219, 232, 234, 242, 254, 257, 270, 279, 279, 280, 285, 286, 294, 301, 319, 326, 327, 404, 412, 439, 449, 458, 463, 486, 486, 517, 520, 521, 531, 540, 564], "q = (1/2, 1/2, 0)": [52, 52, 65, 65, 73, 73, 86, 86, 108, 108, 113, 113, 121, 121, 127, 127, 140, 140, 148, 148, 163, 163, 209, 209, 230, 230, 255, 255, 266, 266, 270, 270, 285, 285, 296, 296, 308, 308, 326, 326, 412, 412, 442, 442, 463, 463, 483, 483, 519, 519, 535, 535, 545, 545], "q = (1/2, 0, 1/2)": [59, 61, 63, 65, 73, 74, 78, 78, 88, 92, 100, 115, 127, 128, 130, 134, 139, 140, 147, 149, 158, 162, 208, 228, 229, 236, 248, 250, 261, 263, 275, 275, 283, 288, 301, 302, 305, 313, 321, 327, 403, 414, 434, 441, 449, 477, 492, 496, 520, 521, 522, 532, 543, 548]}, "dispersion_cm-1": {"(ζ, 0, 0)": {"ζ = 0": [0, 0, 0, 32, 62, 69, 78, 86, 95, 96, 98, 103, 121, 123, 125, 129, 137, 141, 150, 160, 169, 170, 220, 222, 228, 237, 248, 255, 255, 265, 266, 269, 284, 287, 290, 295, 302, 316, 333, 335, 402, 418, 425, 439, 442, 472, 491, 493, 516, 521, 529, 531, 541, 569], "ζ = 1/4*": [33, 41, 41, 54, 73, 80, 83, 87, 93, 95, 105, 109, 117, 119, 124, 134, 141, 147, 148, 159, 165, 168, 210, 221, 232, 238, 240, 254, 258, 265, 273, 274, 282, 287, 288, 294, 301, 318, 328, 332, 403, 414, 433, 444, 447, 469, 489, 491, 516, 521, 525, 531, 540, 567], "ζ = 1/2": [49, 52, 53, 75, 82, 84, 85, 91, 99, 103, 107, 115, 118, 118, 120, 134, 145, 148, 151, 158, 158, 170, 197, 219, 232, 234, 242, 254, 257, 270, 279, 279, 280, 285, 286, 294, 301, 319, 326, 327, 404, 412, 439, 449, 458, 463, 486, 486, 517, 520, 521, 531, 540, 564]}, "(0, ζ, 0)": {"ζ = 0": [0, 0, 0, 32, 62, 69, 78, 89, 95, 96, 103, 112, 118, 121, 123, 125, 129, 137, 157, 157, 168, 170, 220, 224, 228, 242, 248, 251, 255, 262, 269, 275, 283, 289, 290, 294, 295, 316, 332, 335, 410, 417, 425, 439, 442, 469, 474, 491, 516, 529, 529, 540, 541, 569], "ζ = 1/4*": [23, 24, 42, 49, 57, 62, 85, 87, 97, 97, 105, 111, 117, 120, 121, 125, 129, 137, 148, 154, 169, 171, 222, 225, 227, 242, 243, 251, 252, 260, 274, 280, 280, 286, 288, 294, 301, 314, 332, 334, 411, 417, 426, 435, 445, 462, 478, 490, 516, 522, 535, 540, 548, 567], "ζ = 1/2": [43, 43, 44, 44, 68, 68, 90, 90, 93, 93, 109, 109, 114, 114, 129, 129, 130, 130, 145, 145, 170, 170, 226, 226, 231, 231, 245, 245, 259, 259, 276, 276, 284, 284, 292, 292, 308, 308, 333, 333, 414, 414, 430, 430, 451, 451, 485, 485, 518, 518, 538, 538, 559, 559]}, "(0, 0, ζ)": {"ζ = 0": [0, 0, 0, 32, 62, 69, 78, 86, 95, 98, 103, 104, 112, 121, 123, 125, 129, 137, 141, 157, 170, 197, 220, 222, 225, 228, 248, 255, 255, 266, 267, 269, 284, 284, 290, 295, 316, 316, 333, 335, 402, 418, 425, 439, 442, 469, 491, 504, 516, 521, 529, 539, 541, 557], "ζ = 1/4*": [25, 30, 42, 46, 64, 67, 76, 90, 99, 103, 106, 110, 112, 117, 123, 124, 127, 138, 140, 151, 165, 185, 221, 223, 231, 233, 249, 252, 257, 263, 265, 270, 271, 284, 294, 300, 315, 316, 332, 336, 402, 421, 428, 439, 441, 454, 498, 504, 519, 522, 528, 539, 542, 557], "ζ = 1/2": [42, 51, 54, 55, 55, 65, 84, 84, 101, 105, 106, 114, 120, 125, 128, 130, 132, 133, 133, 136, 158, 170, 222, 227, 233, 244, 248, 248, 256, 259, 264, 264, 270, 284, 292, 306, 312, 316, 333, 336, 402, 431, 432, 433, 438, 441, 501, 504, 522, 525, 525, 539, 543, 556]}}, "density_of_states": {"bin_width_cm-1": 40, "percent_of_modes": [1, 10, 14, 13, 3, 7, 12, 10, 4, 0, 7, 4, 6, 8, 1]}, "mean_frequency_cm-1": 260, "mean_frequency_by_element_cm-1": {"Sr": 123, "Bi": 167, "F": 292}, "debye_temperature_of_the_mean_frequency_K": 498, "widest_gap_cm-1": 66, "branch_groups": [{"branches": 40, "range_cm-1": [0, 336], "kinetic_energy_percent": {"F": 72, "Sr": 15, "Bi": 13}}, {"branches": 14, "range_cm-1": [402, 574], "kinetic_energy_percent": {"F": 95}}], "zero_point_energy_meV_per_atom": 48.3, "vibrational_free_energy_meV_per_atom": {"50 K": 48, "100 K": 45, "200 K": 30, "298 K": 7, "600 K": -105, "1000 K": -310}, "vibrational_entropy_J_per_K_mol_atoms": {"50 K": 3.0, "100 K": 8.6, "200 K": 19.0, "298 K": 26.9, "600 K": 42.9, "1000 K": 55.3}, "isochoric_heat_capacity_J_per_K_mol_atoms": {"50 K": 5.4, "100 K": 11.3, "200 K": 18.3, "298 K": 21.3, "600 K": 23.9, "1000 K": 24.6}, "isochoric_specific_heat_at_298_K_J_per_g_K": 0.446, "mean_on_site_force_constant_N_per_m": {"Sr": 91, "Bi": 610, "F": 121}, "rms_displacement_along_one_axis_at_298_K_Å": {"Sr": 0.099, "Bi": 0.083, "F": 0.138}, "rms_displacement_along_one_axis_at_0_K_Å": {"Sr": 0.043, "Bi": 0.03, "F": 0.068}, "rms_displacement_by_axis_at_298_K_Å": {"Sr": {"a": 0.107, "b": 0.102, "c": 0.089}, "Bi": {"a": 0.084, "b": 0.085, "c": 0.081}, "F": {"a": 0.133, "b": 0.143, "c": 0.136}}}, "structure": {"cell": {"a": 4.922, "b": 7.392, "c": 6.813, "beta": 94.42}, "sites": [["Sr", "2e", 0.0373, 0.25, 0.3135], ["Bi", "2e", 0.4637, 0.25, 0.7824], ["F", "2e", 0.1445, 0.25, 0.9541], ["F", "2e", 0.5956, 0.25, 0.5014], ["F", "2e", 0.6415, 0.25, 0.068], ["F", "4f", 0.1884, 0.0728, 0.6334], ["F", "4f", 0.3121, 0.5202, 0.2051]], "relaxed_in": "r²SCAN", "starting_structure": "a guess, made by putting other elements into another crystal's structure, and relaxing or resizing it with learned potentials"}, "ground_state": {"method": "r²SCAN", "program": "dft", "energy_above_hull_meV_per_atom": 0, "magnetic_order": "none"}, "notes_on_the_results": {"notes": ["The zone's boundary is listed only where a wave doubles the cell. The softest mode there has 60% of its kinetic energy on F, 24% on Bi and 15% on Sr. F moves furthest."]}, "run_times": {"this_property": ["r²SCAN single point, 33 runs (18 atoms, 64 k-points): 16 to 29 s each on 4 vCPUs (AMD EPYC), summing to 13 min.", "r²SCAN single point, 104 runs (36 atoms, 32 k-points): 12 to 25 s each on 16 vCPUs, summing to 29 min.", "r²SCAN DFPT permittivity and Born charges with their ground state (18 atoms, 60 k-points, further k-points of its own for the field's response): 17 s on 16 vCPUs (AMD EPYC).", "phonopy, phonon spectrum and thermal properties from given force constants (18 atoms): 5 s on 4 vCPUs (AMD EPYC).", "phonopy, phonon density of states from given force constants (18 atoms): 3 s on 4 vCPUs (AMD EPYC).", "phonopy, phonon dispersion from given force constants (18 atoms): 2 s on 4 vCPUs (AMD EPYC).", "Together these used 8.5 vCPU-hours."]}}